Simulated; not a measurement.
{"series": "The size of F on a site of O in crystals with a gap, at the charge 0", "what_changes": "the host", "about": "These values are gathered from the members' own records, and the series may have further members that aren't given here. A pair of members is compared in the methods that have both. The methods disagree on it if two put it in opposite orders, each by more than any stated margin, and it's otherwise too close to tell if one is within that margin. Signs are counted likewise. A percentage is null where the mean size is within the margin. Agreement between methods doesn't show that they're right.", "quantities": [{"quantity": "the relaxation volume, in Å³", "methods_and_checks": ["Plane-wave PAW DFT, from supercells' stresses, with each method on its own lattice. Against measurements, and as a share of their mean size, HSE06 missed the volumes of 12 dopants in Si, Ge, GaAs and diamond by 20% on average, the pressure shifts of 16 levels in Si, Ge, GaAs and InP by 19%, and the traceless dipoles of 6 defects in Si and diamond by 26%, with every clear sign right. Most of those levels' shifts are largely the band's own. No other host was checked, and so no oxide or nitride."], "members": [{"member": "bixbyite Sc2O3", "HSE06": 3.8, "DD-r²SCAN": 3.6, "r²SCAN": 3.6}, {"member": "monoclinic HfO2", "HSE06": 2.2, "DD-r²SCAN": 3.0, "HSEsol": 2.8}, {"member": "monoclinic ZrO2", "HSE06": 2.0, "DD-r²SCAN": 2.9, "HSEsol": 2.6}, {"member": "polar Hf0.5Zr0.5O2 with its cations ordered", "HSE06": 2.9, "DD-r²SCAN": 3.1, "r²SCAN": 2.7}], "agreement": {"margin": 0.7, "all methods": {"on_each_member's_sign": {"agree": 4, "disagree": 0}, "on_each_pair's_order": {"agree": 0, "disagree": 0, "too_close_to_tell": 6}}, "DD-r²SCAN against HSE06": {"on_each_member's_sign": {"agree": 4, "disagree": 0}, "on_each_pair's_order": {"agree": 0, "disagree": 0, "too_close_to_tell": 6}, "mean_difference": 0.425, "mean_absolute_difference_as_percent_of_the_mean_size": 19.3, "mean_absolute_difference_in_changes_between_members_as_percent_of_their_mean_size": 63.9}, "r²SCAN against HSE06": {"on_each_member's_sign": {"agree": 2, "disagree": 0}, "on_each_pair's_order": {"agree": 1, "disagree": 0}, "mean_difference": -0.2, "mean_absolute_difference_as_percent_of_the_mean_size": 6.0, "mean_absolute_difference_in_changes_between_members_as_percent_of_their_mean_size": 0.0}, "HSEsol against HSE06": {"on_each_member's_sign": {"agree": 2, "disagree": 0}, "on_each_pair's_order": {"agree": 0, "disagree": 0, "too_close_to_tell": 1}, "mean_difference": 0.6, "mean_absolute_difference_as_percent_of_the_mean_size": 28.6, "mean_absolute_difference_in_changes_between_members_as_percent_of_their_mean_size": null}}}]}